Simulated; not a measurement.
{"material": "Im-3m Nb(110) on Ia-3 Lu₂O₃(110)", "family": "metals on semiconductors and insulators", "design": {"substrate": "Lu2O3", "film": "Nb", "fit": 1}, "method": "One abrupt interface between two stoichiometric slabs in vacuum, at 0 K, with the film strained to the substrate. Indices are on the axes of each space group's standard setting. Each crystal was relaxed beforehand in r²SCAN+rVV10 in VASP. The learned potential PET-MAD ranked its faces and endings, and with D3 chose the arrangement, and but for magnetic metals and some other magnets set the film's thinning and inner displacements and each slab's far face, which DFT holds as they are. r²SCAN+rVV10 in our DFT code (PAW, 480 eV, dipole correction) relaxed up to 6 Å on each side of the interface, and the same atoms of each slab alone, for up to three pairs of endings. The values are those of the pair with the highest work of separation less the cost of its two cuts, which is the potential's less what the bare slabs gain in DFT. Band edges are those of the unstrained bulk crystals in HSE06, plus any spin–orbit shift from r²SCAN in VASP, lined up by the atoms' potentials in each slab's middle, and followed to the interface along any field there.", "check_against_measurements": {"summary": "The barriers were compared with published measurements on 249 pairs, whatever face was measured and with a pair's two barriers related by its measured gap, and were 0.45 eV off for electrons and 0.53 for holes (root mean square), with the largest misses on wide gaps. Their differences between two substrates under one metal beat predicting none, though for electrons only narrowly without the gaps of over 5 eV, but those between two metals on one substrate didn't: they were 0.44 eV off against 0.38, though 70% of those measured at 0.2 eV or more had the right sign. The works were compared with those of 62 pairs, mostly from liquid drops on ceramics or glass and then raised by 28% (the median by which the solid metals' calculated surface energies exceed their liquids' measured surface tensions), and were 0.76 J/m² too high on average, most of all on nitrides, SiC and diamond, and their differences were worse than predicting none (1.04 against 0.54 J/m²). The dipole is unchecked. Where two metals' barriers were calculated to differ by 0.65 eV or more, the measured difference was typically a third of that, so a ranking of metals is the calculation's, and may not hold in real contacts. The 25 electron barriers that were calculated at 0.6 eV or less, with 1.5 eV or more for holes, were 0.5 eV too low on average. About a fifth of the library was added after this comparison: most of its magnets, ordered alloys and semimetals, every crystal of over 24 atoms, and those with Pr, Nd or a noble gas. Eleven electron barriers with those metals, seven of them Cr's, were then 0.77 eV off, or 0.43 without Cr on BN, which was 2.2 eV too low. Three more were stopped unfinished.", "properties": {"electron barrier": {"bar": "missed, with an error in a change of substrate of 0.63 eV, against a bar of 0.40 and 1.31 for predicting no change", "least_change_taken_as_resolved": "0.65 eV"}, "hole barrier": {"bar": "missed, with an error in a change of substrate of 0.80 eV, against a bar of 0.40 and 1.71 for predicting no change", "least_change_taken_as_resolved": "0.8 eV"}}, "failed": {"a barrier's change between two metals on one substrate": "an error of 0.44 eV, against a bar of 0.40 and 0.38 for predicting no change", "work of separation": "an error in a change of 1.04 J/m², against a bar of 0.45 and 0.54 for predicting no change"}}, "warnings": ["The 4f electrons of Lu are held in the core, as for a trivalent atom, by pslibrary's PAW files with an added f projector that was set by agreement with VASP.", "Only those faces of Lu₂O₃ that have small cells were tried, so it may have one of lower energy.", "Nothing tests how far the two crystals would react in time, or whether this interface could be grown. Other faces, endings or oxygen contents can give very different values."], "caution": "Some of these results are doubtful; see the notes after them.", "substrate": {"formula": "Lu2O3", "space_group": "Ia-3", "face": "(110)", "cells_in_the_ending": 1, "outer_planes_before_relaxing": "Lu₃O₃, LuO₃ at 0.4 Å, LuO₃ at 1.8 Å, Lu₃O₂ at 2.2 Å", "on_the_relaxed_bare_face": "each element's outermost atom lies at a depth of 0.0 Å for O and 0.1 Å for Lu", "hse06_gap_eV": 5.72, "r2scan_rvv10_gap_without_spin_orbit_coupling_eV": 4.64, "spin_orbit_coupling_included": true, "bare_ionisation_energy_eV": 6.0, "bare_electron_affinity_eV": 0.29}, "film": {"formula": "Nb", "space_group": "Im-3m", "face": "(110)", "cells_in_the_ending": 1, "outer_planes_before_relaxing": "Nb, Nb at 2.3 Å", "note": "The lattice lengths are the unstrained crystal's, and the bare levels the strained film's.", "bare_work_function_eV": 4.57}, "fit": "9 cells of Nb(110) on 1 of Lu₂O₃(110), with [1-1-5] along [1-1-1], in 74.1 Å² and 145 atoms; the film is strained by +3.6% and +3.6% in the plane and −5.1% along its normal", "values": {"electron_barrier_eV": 1.42, "hole_barrier_eV": 4.3, "work_of_separation_J_per_m2": 1.71, "shortest_distance_across_A": 2.05, "interface_dipole_eV": 2.87}, "standard_errors": {"work_of_separation_J_per_m2": 0.03, "electron_barrier_eV": 0.06, "hole_barrier_eV": 0.06, "interface_dipole_eV": 0.04, "shortest_distance_across_A": 0.01}, "definitions": {"electron_barrier_eV": "The substrate's conduction edge less the Fermi level.", "hole_barrier_eV": "The Fermi level less the substrate's valence edge.", "work_of_separation_J_per_m2": "The energy to part the interface into two relaxed slabs, with the film still strained.", "shortest_distance_across_A": "The shortest distance between an atom of the substrate and one of the film.", "interface_dipole_eV": "How far joining raises the film's levels against the substrate's, from where a common vacuum level puts them.", "standard_errors": "Rough allowances for tied endings, a field in a slab, charge in r²SCAN's bands or a semimetal's gap on the k-mesh. They aren't statistical, and leave out the method's own error."}, "search": ["the learned potential PET-MAD, with D3's dispersion, relaxed 32 placings of 2 pairs of endings, and has a work of separation of 1.96 J/m² for this one", "Lu₂O₃ ends, before relaxing and in one cell of its face, in Lu₃O₃, LuO₃ at 0.4 Å, LuO₃ at 1.8 Å, Lu₃O₂ at 2.2 Å"], "other_endings": ["in the same DFT with Lu₂O₃ ending in LuO₃, Lu₃O₂ at 0.4 Å, O at 0.6 Å, Lu₃O₃ at 2.0 Å, which ranks 0.06 J/m² behind: electron barrier 1.29 eV, hole barrier 4.43 eV, dipole +2.78 eV and work of separation 1.65 J/m², with a bare ionisation energy of 6.21 eV for Lu₂O₃ and Nb–O nearest across (its joined cell's furthest atom, of Nb, moved 0.93 Å)", "another pair of endings ties with the first, in this ranking or in the potential's alone, so its values could have come first"], "bonding": "shortest distance across 2.05 Å (Nb–O, the film's atom first); contacts within 1.17 times their covalent radii and 0.7 Å of both atoms' shortest: Nb–O 9.4 per nm² at 2.05–2.47 Å, Nb–Lu 5.4 per nm² at 2.86–3.27 Å", "structure": {"cell_A": [[8.868, 0.0, 0.0], [-2.956, 8.36, 0.0], [0.0, 0.0, 40.96]], "symbols": "O Lu O O Lu Lu O O Lu O Lu O O O Lu Lu O O O Lu O Lu O O Lu Lu O O Lu O Lu O O O Lu Lu O O O Lu O Lu O O Lu Lu O O Lu O Lu O O O Lu Lu O O O Lu O Lu O O Lu Lu O O Lu O Lu O O O Lu Lu O O O Lu O Lu O O Lu Lu O O Lu O Lu O O O Lu Lu O O O Lu Nb Nb Nb Nb Nb Nb Nb Nb Nb Nb Nb Nb Nb Nb Nb Nb Nb Nb Nb Nb Nb Nb Nb Nb Nb Nb Nb Nb Nb Nb Nb Nb Nb Nb Nb Nb Nb Nb Nb Nb Nb Nb Nb Nb Nb", "substrate_atoms": 100, "positions_from_the_learned_potential_A": [[0.83, 4.13, 6.53], [4.18, 0.21, 6.76], [3.72, 2.29, 6.61], [6.44, 5.72, 6.75], [1.49, 2.15, 6.93], [4.46, 6.32, 6.97], [2.37, 6.75, 6.77], [8.2, 1.87, 7.12], [-1.2, 4.03, 7.11], [2.19, 0.01, 7.15], [1.67, 5.17, 8.2], [5.08, 7.59, 8.48], [5.08, 0.77, 8.54], [3.91, 5.05, 8.51], [4.25, 2.89, 8.62], [-1.66, 7.02, 8.53], [6.37, 3.28, 8.78], [2.0, 3.0, 8.81], [-0.44, 5.22, 8.77], [7.23, 1.23, 8.88], [-0.72, 8.26, 10.13], [4.23, 6.41, 10.26], [1.97, 6.21, 10.21], [-0.43, 2.23, 10.4], [-1.47, 4.19, 10.48], [1.47, 8.36, 10.49], [6.36, 6.13, 10.55], [3.94, 2.16, 10.71], [1.69, 1.96, 10.7], [6.63, 0.07, 10.82], [-1.28, 7.18, 12.06], [6.36, 3.13, 12.14], [3.93, 5.41, 12.15], [-0.45, 5.08, 12.22], [1.67, 5.5, 12.3], [7.59, 1.32, 12.3], [1.98, 3.36, 12.38], [0.83, 7.59, 12.46], [0.83, 0.77, 12.47], [4.24, 3.27, 12.54], [3.79, 8.36, 13.79], [7.19, 4.32, 13.87], [-2.25, 6.5, 13.88], [3.66, 1.77, 14.03], [4.43, 6.27, 14.11], [1.48, 2.09, 14.11], [-0.7, 2.41, 14.2], [2.25, 6.04, 14.35], [1.67, 8.22, 14.35], [5.08, 4.18, 14.43], [7.59, 0.91, 15.68], [2.12, 3.41, 15.76], [-0.83, 4.95, 15.77], [0.97, 0.82, 15.84], [-1.67, 7.04, 15.92], [4.24, 2.86, 15.92], [0.45, 7.46, 16.0], [4.94, 7.13, 16.08], [5.46, 1.05, 16.09], [1.28, 5.36, 16.16], [5.21, 4.09, 17.41], [1.28, 2.23, 17.49], [7.9, 2.05, 17.5], [2.51, 6.41, 17.65], [4.43, -0.0, 17.73], [-1.48, 4.18, 17.73], [3.4, 1.95, 17.82], [-1.98, 6.31, 17.97], [4.63, 6.13, 17.97], [0.7, 4.27, 18.05], [4.62, 3.0, 19.32], [0.47, 7.31, 19.44], [0.97, 1.21, 19.4], [5.46, 0.9, 19.51], [7.57, 1.3, 19.52], [1.68, 5.5, 19.52], [4.93, 7.51, 19.73], [6.74, 3.42, 19.75], [3.8, 4.94, 19.78], [-1.67, 7.43, 19.76], [0.77, 4.2, 21.05], [4.28, 0.11, 21.16], [3.67, 2.31, 21.2], [6.65, 5.95, 21.33], [1.45, 2.09, 21.34], [4.44, 6.2, 21.5], [2.3, 6.59, 21.44], [8.15, 1.82, 21.59], [-1.33, 4.01, 21.65], [2.16, 0.04, 21.69], [1.6, 5.12, 22.85], [5.17, 7.49, 23.27], [5.12, 0.56, 23.22], [3.74, 4.9, 23.27], [4.12, 2.74, 23.27], [-1.58, 7.08, 23.09], [6.27, 3.26, 23.25], [1.76, 2.94, 23.35], [-0.48, 5.27, 23.51], [7.18, 1.1, 23.33], [1.07, 3.2, 34.43], [-0.57, 3.66, 32.31], [1.07, 3.19, 30.06], [-0.53, 3.77, 27.76], [1.38, 3.06, 25.34], [0.09, 5.99, 34.43], [-1.56, 6.45, 32.31], [0.09, 5.98, 30.06], [-1.59, 6.4, 27.76], [0.11, 5.87, 25.5], [2.06, 0.41, 34.43], [0.41, 0.88, 32.31], [2.06, 0.41, 30.06], [0.46, 0.82, 27.92], [2.05, 0.28, 25.81], [6.65, 4.13, 34.43], [5.01, 4.59, 32.31], [6.65, 4.12, 30.06], [5.04, 4.67, 27.76], [6.61, 4.0, 25.24], [5.67, 6.92, 34.43], [4.03, 7.38, 32.31], [5.67, 6.91, 30.06], [3.94, 7.38, 27.72], [5.45, 7.11, 25.46], [7.64, 1.34, 34.43], [6.0, 1.8, 32.31], [7.64, 1.34, 30.06], [6.0, 1.83, 27.97], [7.79, 1.57, 26.06], [4.35, 2.27, 34.43], [2.71, 2.73, 32.31], [4.36, 2.27, 30.06], [2.68, 2.8, 27.91], [4.33, 2.33, 26.08], [3.37, 5.06, 34.43], [1.73, 5.52, 32.31], [3.37, 5.05, 30.06], [1.74, 5.52, 27.76], [3.42, 5.14, 25.4], [2.38, 7.85, 34.43], [0.74, 8.31, 32.31], [2.38, 7.84, 30.06], [0.72, 8.24, 27.84], [2.04, 8.01, 25.24]], "relaxed_positions_A": [[0.83, 4.13, 6.53], [4.18, 0.21, 6.76], [3.72, 2.29, 6.61], [6.44, 5.72, 6.75], [1.49, 2.15, 6.93], [4.46, 6.32, 6.97], [2.37, 6.75, 6.77], [8.2, 1.87, 7.12], [-1.2, 4.03, 7.11], [2.19, 0.01, 7.15], [1.67, 5.17, 8.2], [5.08, 7.59, 8.48], [5.08, 0.77, 8.54], [3.91, 5.05, 8.51], [4.25, 2.89, 8.62], [-1.66, 7.02, 8.53], [6.37, 3.28, 8.78], [2.0, 3.0, 8.81], [-0.44, 5.22, 8.77], [7.23, 1.23, 8.88], [-0.72, 8.26, 10.13], [4.23, 6.41, 10.26], [1.97, 6.21, 10.21], [-0.43, 2.23, 10.4], [-1.47, 4.19, 10.48], [1.47, 8.36, 10.49], [6.36, 6.13, 10.55], [3.94, 2.16, 10.71], [1.69, 1.96, 10.7], [6.63, 0.07, 10.82], [-1.28, 7.18, 12.06], [6.36, 3.13, 12.14], [3.93, 5.41, 12.15], [-0.45, 5.08, 12.22], [1.67, 5.5, 12.3], [7.59, 1.32, 12.3], [1.98, 3.36, 12.38], [0.83, 7.59, 12.46], [0.83, 0.77, 12.47], [4.24, 3.27, 12.54], [3.79, 8.36, 13.79], [7.19, 4.32, 13.87], [-2.25, 6.5, 13.88], [3.66, 1.77, 14.03], [4.43, 6.27, 14.11], [1.48, 2.09, 14.11], [-0.7, 2.41, 14.2], [2.25, 6.04, 14.35], [1.67, 8.22, 14.35], [5.08, 4.18, 14.43], [7.59, 0.91, 15.68], [2.12, 3.41, 15.76], [-0.83, 4.95, 15.77], [0.97, 0.82, 15.84], [-1.67, 7.04, 15.92], [4.24, 2.86, 15.92], [0.45, 7.46, 16.0], [4.94, 7.13, 16.08], [5.46, 1.05, 16.09], [1.28, 5.36, 16.16], [5.21, 4.09, 17.41], [1.28, 2.23, 17.49], [7.9, 2.05, 17.5], [2.51, 6.41, 17.65], [4.43, 0.0, 17.73], [-1.48, 4.18, 17.73], [3.4, 1.95, 17.82], [-1.98, 6.31, 17.97], [4.63, 6.13, 17.97], [0.7, 4.27, 18.05], [4.63, 2.99, 19.31], [0.45, 7.32, 19.38], [0.96, 1.22, 19.37], [5.45, 0.9, 19.47], [7.58, 1.3, 19.51], [1.7, 5.51, 19.52], [4.94, 7.52, 19.66], [6.74, 3.41, 19.69], [3.8, 4.94, 19.72], [-1.69, 7.46, 19.76], [0.81, 4.2, 21.0], [4.25, 0.12, 21.13], [3.64, 2.29, 21.12], [6.64, 5.95, 21.26], [1.45, 2.09, 21.33], [4.43, 6.22, 21.47], [2.29, 6.6, 21.37], [8.16, 1.85, 21.52], [-1.3, 4.03, 21.58], [2.13, 0.02, 21.64], [1.6, 5.14, 22.81], [5.17, 7.52, 23.07], [5.11, 0.64, 23.09], [3.73, 4.93, 23.11], [4.17, 2.77, 23.15], [-1.61, 7.05, 23.04], [6.28, 3.26, 23.08], [1.84, 2.99, 23.26], [-0.54, 5.18, 23.43], [7.17, 1.11, 23.23], [1.15, 3.19, 34.31], [-0.5, 3.65, 32.19], [1.15, 3.18, 29.94], [-0.44, 3.76, 27.68], [1.47, 3.1, 25.27], [0.16, 5.98, 34.31], [-1.48, 6.44, 32.19], [0.16, 5.97, 29.94], [-1.53, 6.44, 27.65], [0.17, 5.96, 25.46], [2.13, 0.4, 34.31], [0.49, 0.86, 32.19], [2.13, 0.4, 29.94], [0.53, 0.84, 27.82], [2.13, 0.41, 25.71], [6.73, 4.12, 34.31], [5.09, 4.58, 32.19], [6.73, 4.11, 29.94], [5.15, 4.67, 27.69], [6.82, 4.08, 25.04], [5.74, 6.9, 34.31], [4.1, 7.37, 32.19], [5.74, 6.9, 29.94], [3.98, 7.38, 27.63], [5.44, 7.08, 25.43], [7.71, 1.33, 34.31], [6.07, 1.79, 32.19], [7.71, 1.32, 29.94], [6.07, 1.8, 27.88], [7.87, 1.65, 25.95], [4.43, 2.26, 34.31], [2.79, 2.72, 32.19], [4.43, 2.25, 29.94], [2.76, 2.8, 27.84], [4.47, 2.44, 25.99], [3.44, 5.05, 34.31], [1.8, 5.51, 32.19], [3.44, 5.04, 29.94], [1.81, 5.54, 27.68], [3.51, 5.15, 25.32], [2.46, 7.83, 34.31], [0.82, 8.29, 32.19], [2.46, 7.83, 29.94], [0.77, 8.25, 27.74], [2.0, 8.01, 25.18]], "largest_force_eV_per_A": 0.046}, "notes_on_the_results": {"known_limit": "Against measurements of liquid metals on crystals with a gap, this method's works of separation did worse than predicting no change. They are those of ideal, clean faces, and can be many times the measured ones, above all on diamond, SiC and nitrides. Where our DFT code holds a lanthanide's 4f shell in the core, it uses pslibrary's PAW files with an added f projector. That projector was set by agreement with VASP, so a repeat in VASP isn't wholly independent. "}, "run_times": ["structure search with the learned potential PET-MAD and D3 (145 atoms): 337 s on 16 vCPUs (AMD EPYC).", "r²SCAN+rVV10 potentials and edges of a bulk crystal in our DFT code (40 atoms): 13 s on 16 vCPUs (AMD EPYC).", "HSE06 band edges of a bulk crystal in our DFT code (40 atoms): 102 s on 60 vCPUs (AMD EPYC).", "r²SCAN+rVV10 relaxation of a slab in our DFT code, 5 runs (100 to 145 atoms): 253 to 3,864 s each on 16 vCPUs (AMD EPYC, Intel Xeon).", "r²SCAN+rVV10 single point of a slab in our DFT code, 4 runs (100 to 145 atoms): 309 to 2,875 s each on 16 vCPUs (AMD EPYC, Intel Xeon).", "r²SCAN+rVV10 relaxation of a slab in our DFT code (45 atoms): 44 s on 16 vCPUs (Intel Xeon).", "r²SCAN+rVV10 single point of a slab in our DFT code (45 atoms): 30 s on 16 vCPUs (AMD EPYC)."]}